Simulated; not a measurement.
{"formula": "Sr4RhNbO8", "space_group": "Cmmm", "property": "phonon spectrum", "method": {"name": "harmonic phonons by finite displacements in r²SCAN", "program": "The DFT code for the forces and phonopy 4.13 for the interpolation, with our own scripts for the force constants and sums", "known_error": "In our tests of r²SCAN on insulators without moments, the highest optical frequency at Γ, without any longitudinal shift, was typically 1.3% from the measured one (91 crystals) and the entropy at 298 K 1.2% (62), with nine in ten within about 6 and 4%, but one soft polar mode was 30% too low."}, "notes": ["The force constants are from frozen waves at 6 distinct wavevectors, on a superlattice that is at least 11 Å across.", "The LO–TO splitting is from Born charges and ε∞ found by perturbation theory with r²SCAN.", "The sums over the modes are given whether or not the crystal survives to each temperature, and leave out anharmonicity and thermal expansion.", "An instability between the calculated wavevectors could be missed, as could a weak one to a uniform strain.", "The Debye temperature is that of a Debye spectrum with the same mean frequency, and can lie far from the usual one, which rests on the sound waves.", "The dispersion's lines are in the reciprocal axes of the conventional cell, and run from Γ up to the wave that doubles the primitive cell. A point with * is interpolated, which is least sure for the lowest branches, and can make a real mode imaginary. At ζ = 0 the longitudinal modes have their shift for that direction.", "Wavevectors q are in the reciprocal axes of the conventional cell. After ≡ comes the shortest equivalent one.", "The remaining notes are on the crystal's structure and ground state.", "In our tests on compounds of Rh, Ir, Pd, Pt or Au with oxygen or a halogen, the gap in r²SCAN was typically 30 to 50% narrower than HSE06's, which may itself be too wide."], "structure": {"cell": {"a": 5.567, "b": 12.711, "c": 5.559}, "sites": [["Sr", "4i", 0, 0.3524, 0], ["Sr", "4j", 0, 0.1453, 0.5], ["Rh", "2a", 0, 0, 0], ["Nb", "2c", 0.5, 0, 0.5], ["O", "4i", 0, 0.1641, 0], ["O", "4j", 0, 0.3395, 0.5], ["O", "8o", 0.2527, 0, 0.2535]], "relaxed_in": "r²SCAN", "starting_structure": "a guess, made by putting other elements into another crystal's structure, and relaxing or resizing it with learned potentials"}, "values": {"has_imaginary_modes": false, "highest_frequency_cm-1": 861, "optical_frequencies_at_gamma_cm-1": [60, 85, 92, 94, 106, 110, 110, 131, 135, 137, 142, 165, 185, 197, 203, 212, 223, 230, 231, 248, 249, 258, 335, 356, 365, 369, 372, 375, 383, 398, 431, 470, 490, 539, 573, 650, 652, 782, 861], "frequencies_at_zone_boundary_cm-1": {"q = (1, 0, 0) ≡ (0, 1, 0)": [55, 70, 70, 74, 89, 92, 96, 105, 111, 134, 134, 139, 142, 146, 164, 174, 182, 189, 194, 210, 214, 233, 255, 268, 270, 335, 355, 367, 369, 371, 374, 383, 424, 432, 489, 537, 592, 624, 650, 652, 782, 861], "q = (1/2, 1/2, 1/2)": [73, 74, 90, 111, 111, 113, 120, 129, 130, 132, 141, 142, 152, 155, 189, 193, 198, 220, 234, 238, 252, 256, 261, 282, 285, 310, 312, 354, 366, 385, 402, 404, 421, 425, 508, 510, 545, 548, 652, 654, 817, 853], "q = (1, 0, 1/2) ≡ (0, 1, 1/2)": [75, 81, 83, 106, 108, 108, 115, 128, 137, 138, 146, 153, 172, 172, 173, 176, 185, 195, 214, 221, 225, 249, 267, 272, 287, 306, 324, 340, 346, 391, 406, 408, 410, 435, 528, 528, 531, 549, 723, 755, 815, 842], "q = (0, 0, 1/2)": [76, 81, 91, 91, 97, 100, 100, 113, 122, 139, 159, 163, 167, 172, 173, 182, 203, 216, 227, 239, 243, 248, 249, 250, 295, 315, 331, 332, 338, 354, 396, 424, 435, 436, 476, 478, 547, 556, 723, 755, 825, 843], "q = (1/2, 1/2, 0)": [77, 82, 86, 91, 102, 103, 111, 123, 126, 143, 160, 162, 165, 167, 173, 177, 196, 199, 224, 230, 238, 240, 259, 264, 289, 309, 326, 335, 344, 384, 395, 418, 419, 432, 502, 512, 547, 547, 723, 753, 822, 842]}, "dispersion_cm-1": {"(ζ, 0, 0)": {"ζ = 0": [0, 0, 0, 60, 85, 92, 95, 106, 110, 110, 135, 137, 142, 165, 184, 185, 197, 203, 212, 223, 230, 231, 248, 258, 266, 335, 359, 365, 372, 375, 383, 398, 420, 431, 470, 490, 539, 573, 650, 781, 782, 861], "ζ = 1/2*": [73, 86, 87, 87, 102, 105, 109, 121, 129, 146, 153, 158, 169, 169, 171, 179, 192, 212, 217, 232, 237, 245, 249, 265, 291, 310, 327, 334, 345, 391, 394, 415, 418, 435, 483, 523, 540, 555, 723, 753, 821, 843], "ζ = 1": [55, 70, 70, 74, 89, 92, 96, 105, 111, 134, 134, 139, 142, 146, 164, 174, 182, 189, 194, 210, 214, 233, 255, 268, 270, 335, 355, 367, 369, 371, 374, 383, 424, 432, 489, 537, 592, 624, 650, 652, 782, 861]}, "(0, ζ, 0)": {"ζ = 0": [0, 0, 0, 60, 85, 92, 94, 106, 110, 110, 131, 135, 139, 142, 165, 197, 203, 209, 212, 223, 231, 234, 248, 249, 258, 335, 356, 365, 369, 372, 375, 383, 431, 433, 490, 539, 573, 646, 650, 652, 782, 861], "ζ = 1/2*": [41, 42, 73, 74, 87, 92, 98, 102, 106, 106, 133, 134, 147, 156, 164, 165, 192, 201, 206, 207, 235, 243, 245, 261, 263, 335, 359, 360, 369, 371, 380, 381, 421, 438, 493, 536, 581, 637, 650, 652, 782, 861], "ζ = 1": [55, 70, 70, 74, 89, 92, 96, 105, 111, 134, 134, 139, 142, 146, 164, 174, 182, 189, 194, 210, 214, 233, 255, 268, 270, 335, 355, 367, 369, 371, 374, 383, 424, 432, 489, 537, 592, 624, 650, 652, 782, 861]}, "(0, 0, ζ)": {"ζ = 0": [0, 0, 0, 60, 85, 92, 94, 106, 110, 112, 131, 137, 142, 165, 183, 185, 197, 203, 212, 223, 230, 231, 249, 252, 274, 335, 356, 365, 369, 375, 383, 398, 421, 431, 470, 490, 539, 573, 652, 780, 782, 861], "ζ = 1/4*": [49, 59, 82, 87, 92, 93, 103, 112, 115, 129, 138, 150, 158, 167, 173, 180, 201, 207, 217, 223, 231, 240, 254, 259, 284, 324, 346, 348, 356, 362, 391, 413, 427, 435, 472, 486, 542, 565, 681, 775, 799, 856], "ζ = 1/2": [76, 81, 91, 91, 97, 100, 100, 113, 122, 139, 159, 163, 167, 172, 173, 182, 203, 216, 227, 239, 243, 248, 249, 250, 295, 315, 331, 332, 338, 354, 396, 424, 435, 436, 476, 478, 547, 556, 723, 755, 825, 843]}}, "density_of_states": {"bin_width_cm-1": 50, "percent_of_modes": [0, 10, 16, 14, 11, 7, 6, 8, 7, 2, 5, 2, 0, 2, 1, 2, 2, 2]}, "mean_frequency_cm-1": 302, "mean_frequency_by_element_cm-1": {"Sr": 132, "Rh": 266, "Nb": 272, "O": 395}, "debye_temperature_of_the_mean_frequency_K": 580, "widest_gap_cm-1": 32, "branch_groups": [{"branches": 25, "range_cm-1": [0, 299], "kinetic_energy_percent": {"Sr": 47, "O": 38}}, {"branches": 9, "range_cm-1": [306, 438], "kinetic_energy_percent": {"O": 79, "Rh": 10}}, {"branches": 7, "range_cm-1": [470, 826], "kinetic_energy_percent": {"O": 94}}, {"branches": 1, "range_cm-1": [842, 861], "kinetic_energy_percent": {"O": 99}}], "zero_point_energy_meV_per_atom": 56.2, "vibrational_free_energy_meV_per_atom": {"50 K": 56, "100 K": 54, "200 K": 42, "298 K": 21, "600 K": -80, "1000 K": -270}, "vibrational_entropy_J_per_K_mol_atoms": {"50 K": 1.8, "100 K": 6.7, "200 K": 16.3, "298 K": 23.8, "600 K": 39.3, "1000 K": 51.6}, "isochoric_heat_capacity_J_per_K_mol_atoms": {"50 K": 4.2, "100 K": 10.3, "200 K": 17.2, "298 K": 20.4, "600 K": 23.5, "1000 K": 24.4}, "isochoric_specific_heat_at_298_K_J_per_g_K": 0.423, "mean_on_site_force_constant_N_per_m": {"Sr": 108, "Rh": 539, "Nb": 524, "O": 187}, "rms_displacement_along_one_axis_at_298_K_Å": {"Sr": 0.085, "Rh": 0.051, "Nb": 0.056, "O": 0.093}, "rms_displacement_along_one_axis_at_0_K_Å": {"Sr": 0.041, "Rh": 0.028, "Nb": 0.03, "O": 0.06}, "rms_displacement_by_axis_at_298_K_Å": {"Sr": {"a": 0.092, "b": 0.068, "c": 0.092}, "Rh": {"a": 0.047, "b": 0.057, "c": 0.048}, "Nb": {"a": 0.051, "b": 0.065, "c": 0.051}, "O": {"a": 0.096, "b": 0.087, "c": 0.095}}}, "ground_state": {"method": "r²SCAN", "program": "dft", "energy_above_hull_meV_per_atom": 0, "magnetic_order": "none"}, "notes_on_the_results": {"notes": ["The optical frequencies at Γ are without the shift of the longitudinal modes, which takes none above the highest.", "The zone's boundary is listed only where a wave doubles the cell. The softest mode there has 51% of its kinetic energy on O and 49% on Sr, and moves the atoms mostly along a. O moves furthest."]}, "run_times": {"this_property": ["r²SCAN single point (14 atoms, 128 k-points): 18 s on 4 vCPUs (AMD EPYC).", "r²SCAN single point, 64 runs: from 9 s (14 atoms, 128 k-points) to 46 s (28 atoms, 64 k-points) on 16 vCPUs, summing to 21 min.", "r²SCAN DFPT permittivity and Born charges with their ground state (14 atoms, 96 k-points, further k-points of its own for the field's response): 35 s on 16 vCPUs (AMD EPYC).", "phonopy, phonon spectrum and thermal properties from given force constants (14 atoms): 10 s on 4 vCPUs (Intel Xeon).", "phonopy, phonon density of states from given force constants (14 atoms): 4 s on 4 vCPUs (Intel Xeon).", "phonopy, phonon dispersion from given force constants (14 atoms): 1 s on 4 vCPUs (Intel Xeon).", "Together these used 5.9 vCPU-hours."]}}